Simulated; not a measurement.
{"formula": "Fr2NbCl6", "space_group": "Fm-3m", "property": "relaxed structure and formation energy", "method": {"name": "r²SCAN+rVV10", "program": "dft", "known_error": "On compounds with a large volume per atom in our tests, it missed measured formation enthalpies by 0.06 eV per atom and volumes by 1.7% on average."}, "notes": ["A learned potential took the relaxation's first steps, and DFT finished it. No distortion of lower symmetry was looked for, except any that an order of spins or orbitals brings, so the crystal may be unstable against one.", "The values with spin–orbit coupling rest on a further run, with no atom moved and the spins started along c. All the others leave it out.", "The hull is built from a list of measured and predicted phases of these elements, in the same method. Most of those were relaxed by a learned potential and then loosely by DFT, which in a few left the potential's cell as it was.", "The formation energy is relative to bcc Fr (a calculated form, as the solid has never been made), bcc Nb and Cl₂ molecules.", "Nearly all the compounds of Fr from which the hull is built are copies of like elements' compounds, so a missing competing phase is likelier than usual.", "Francium has no stable isotope, so this crystal is radioactive.", "Without a U, the gap in r²SCAN+rVV10 of a compound with moments on an open d shell can be several times too narrow.", "r²SCAN+rVV10 can choose the wrong magnetic order, or give one to a crystal that really has none."], "caution": "Some of these results are doubtful; see the notes after them.", "structure": {"cell": {"a": 10.376}, "sites": [["Fr", "8c", 0.25, 0.25, 0.25], ["Nb", "4a", 0, 0, 0], ["Cl", "24e", 0.234, 0, 0]], "relaxed_in": "r²SCAN+rVV10", "before_relaxation": {"source": "a guess, made by putting other elements into another crystal's structure, with its cell estimated from like compounds, by learned potentials and a fit to DFT's volumes", "space_group": "Fm-3m", "cell": {"a": 10.496}, "sites": [["Fr", "8c", 0.25, 0.25, 0.25], ["Nb", "4a", 0, 0, 0], ["Cl", "24e", 0.2333, 0, 0]]}}, "values": {"formation_energy_eV_per_atom": -2.026, "energy_above_hull_meV_per_atom": 0, "band_gap_eV": 0.48, "gap_is_direct": false, "least_direct_gap_eV": 0.52, "density_g_per_cm3": 4.47, "volume_Å3_per_atom": 31.03, "magnetic_order": "ferromagnetic", "kind_of_order_is_decided_in_this_method": true, "net_moment_μB_per_formula_unit": 1.0, "formation_energy_with_spin_orbit_eV_per_atom": -2.025, "band_gap_with_spin_orbit_eV": 0.47, "dimensions_of_bonding": 3, "is_polar": false, "nearest_neighbours_Å": {"Nb–Cl": 2.43, "Fr–Cl": 3.67}, "neighbours": {"Fr": "12 Cl at 3.67 Å [FrCl₁₂ cuboctahedron]", "Nb": "6 Cl at 2.43 Å [NbCl₆ octahedron]", "Cl": "1 Nb at 2.43 Å and 4 Fr at 3.67 Å"}, "lowest_mixture_of_other_formulas": [{"formula": "Fr3NbCl7", "space_group": "P4/mbm", "share_of_atoms": 0.524, "formation_energy_eV_per_atom": -2.037, "structure_is_by_analogy": true}, {"formula": "FrNbCl6", "space_group": "C2/c", "share_of_atoms": 0.254, "formation_energy_eV_per_atom": -1.841, "structure_is_by_analogy": true}, {"formula": "Fr3Nb2Cl9", "space_group": "P6_3/mmc", "share_of_atoms": 0.222, "formation_energy_eV_per_atom": -1.984, "structure_is_by_analogy": true}], "energy_above_that_mixture_meV_per_atom": -50}, "notes_on_the_results": {"notes": ["Another structure of this formula, one built by analogy with a form of Rb₂NbCl₆, in space group I4/mmm, lies 1 meV per atom above the crystal, which counts as a tie, and has nearly the same volume.", "The relaxed crystal is itself among the listed phases, one built by analogy with a form of Cs₂TaCl₆.", "A distortion to a lower symmetry strains the crystal by up to 0.5% and shifts atoms by up to 0.02 Å, which is averaged out in the structure that is given.", "The band gap is indirect, from a point near k = (0.77, 0.53, 0.07) to Γ. Both edges of the gap belong to the majority spin. The least direct gap within one spin lies at a point near k = (0.61, 0.27, 0.27). Here k is in the reciprocal axes of the conventional cell."]}, "run_times": {"relaxation_and_ground_state": ["The learned potential PET-MAD, first guess at the structure, which DFT may not use (9 atoms): 20 s on 4 vCPUs (AMD EPYC).", "r²SCAN+rVV10 single point, 13 runs: from 12 s (9 atoms, 5×5×5 k-mesh, light settings) to 63 s (9 atoms, 7×7×7 k-mesh, spin-polarised) on 4 vCPUs (Intel Xeon), summing to 6.8 min.", "r²SCAN+rVV10 single point, 6 runs (18 atoms, spin-polarised): from 14 s (64 k-points) to 2.1 min (75 k-points) on 16 vCPUs, summing to 4.2 min.", "r²SCAN+rVV10 relaxation, 3 runs (spin-polarised): from 27 s (9 atoms, 5×5×5 k-mesh, 4 steps) to 91 s (18 atoms, 36 k-points, 6 steps) on 16 vCPUs, summing to 2.6 min.", "r²SCAN+rVV10 single point with band energies, 3 runs (9 atoms, 5×5×5 k-mesh, spin-polarised): from 23 s (bands at 35 k-points) to 38 s (bands at 12 k-points) on 16 vCPUs (Intel Xeon), summing to 96 s.", "r²SCAN+rVV10 single point with band energies (9 atoms, 50 k-points, bands at 16 k-points, spin-polarised): 56 s on 4 vCPUs (Intel Xeon).", "r²SCAN+rVV10+SOC single point with band energies (9 atoms, 50 k-points, bands at 16 k-points): 2.1 min on 16 vCPUs (Intel Xeon).", "Together these used 3.3 vCPU-hours."]}}